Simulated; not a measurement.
{"series": "Selective deposition: Ru(EtCp)₂ [bis(ethylcyclopentadienyl)ruthenium] on a layer of BuCN [pentanenitrile] on each surface", "what_changes": "the surface", "about": "These values are gathered from the members' own records, and the series may have further members that aren't given here. A pair of members is compared in the methods that have both. The methods disagree on it if two put it in opposite orders, each by more than any stated margin, and it's otherwise too close to tell if one is within that margin. Signs are counted likewise. A percentage is null where the mean size is within the margin. Agreement between methods doesn't show that they're right.", "quantities": [{"quantity": "the whole precursor's adsorption energy on the full layer, in eV", "methods_and_checks": ["Plane-wave PAW DFT on slabs in the DFT code. Learned potentials proposed the structures, r²SCAN+rVV10 converged them, and any other method is a single point on those. Energies have no zero-point terms. Each member has the fastest of its searched reactions, by transition-state theory at 250 °C and 10 Pa, so the sort can change along the series. A product can fall back until its by-product leaves, or until a further step uses it up, which is assumed to take a second. An H atom that splits off an arriving molecule on a metal is assumed not to return. The layer is one packing in a small periodic cell, on an ideal slab, and a missing molecule repeats in every cell. A real layer has a range of gaps, and boundaries and dirt, and can spread aside to make room. A co-reactant can also change it, as by hydrolysing a silane's remaining ligands. So these numbers don't say whether a real film grows. No barrier in a layer has been checked against a measurement. Forty cases on layers were searched again, from another seed and with twice the effort. In r²SCAN+rVV10, 76 bound states moved by 0.06 eV on average (5% of the binding), and three were lower by 0.2 to 0.9 eV. 126 reactions' tops moved by 0.15 eV (13% of their mean distance from the gas's level): 12 were lower by 0.2 to 1.3 eV, and 14 higher by 0.2 to 1.0. So the fastest rate at 250 °C moved over a hundredfold on 17 of 75 faces. Both searches share their potentials and their rules for sites, and can miss the same path. These are calculated steps on ideal slabs, and no forecast of whether or where a film grows, even where the methods agree. A rule that we built on such steps called 22 of 50 published cases of selective deposition rightly (44%), where always saying “no selectivity” gets 25."], "members": [{"member": "bare TiN(100)", "r²SCAN+rVV10": -0.86, "rev-vdW-DF2": -0.77, "optB88-vdW": -1.09}]}, {"quantity": "the whole precursor's adsorption energy on the layer with one molecule missing, in eV", "methods_and_checks": ["Plane-wave PAW DFT on slabs in the DFT code. Learned potentials proposed the structures, r²SCAN+rVV10 converged them, and any other method is a single point on those. Energies have no zero-point terms. Each member has the fastest of its searched reactions, by transition-state theory at 250 °C and 10 Pa, so the sort can change along the series. A product can fall back until its by-product leaves, or until a further step uses it up, which is assumed to take a second. An H atom that splits off an arriving molecule on a metal is assumed not to return. The layer is one packing in a small periodic cell, on an ideal slab, and a missing molecule repeats in every cell. A real layer has a range of gaps, and boundaries and dirt, and can spread aside to make room. A co-reactant can also change it, as by hydrolysing a silane's remaining ligands. So these numbers don't say whether a real film grows. No barrier in a layer has been checked against a measurement. Forty cases on layers were searched again, from another seed and with twice the effort. In r²SCAN+rVV10, 76 bound states moved by 0.06 eV on average (5% of the binding), and three were lower by 0.2 to 0.9 eV. 126 reactions' tops moved by 0.15 eV (13% of their mean distance from the gas's level): 12 were lower by 0.2 to 1.3 eV, and 14 higher by 0.2 to 1.0. So the fastest rate at 250 °C moved over a hundredfold on 17 of 75 faces. Both searches share their potentials and their rules for sites, and can miss the same path. These are calculated steps on ideal slabs, and no forecast of whether or where a film grows, even where the methods agree. A rule that we built on such steps called 22 of 50 published cases of selective deposition rightly (44%), where always saying “no selectivity” gets 25."], "members": [{"member": "bare TiN(100)", "r²SCAN+rVV10": -1.41, "rev-vdW-DF2": -1.25, "optB88-vdW": -1.61}]}]}